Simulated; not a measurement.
{"material": "R-3m Bi₃Se₄(0001) on P6₃/mmc WSe₂(0001)", "family": "metals on semiconductors and insulators", "design": {"substrate": "WSe2", "film": "Bi3Se4", "fit": 1}, "method": "One abrupt interface between two stoichiometric slabs in vacuum, at 0 K, with the film strained to the substrate. Indices are on the axes of each space group's standard setting. Each crystal was relaxed beforehand in r²SCAN+rVV10 in VASP. The learned potential PET-MAD ranked its faces and endings, and with D3 chose the arrangement, and but for magnetic metals and some other magnets set the film's thinning and inner displacements and each slab's far face, which DFT holds as they are. r²SCAN+rVV10 in our DFT code (PAW, 480 eV, dipole correction) relaxed up to 6 Å on each side of the interface, and the same atoms of each slab alone, for up to three pairs of endings. The values are those of the pair with the highest work of separation less the cost of its two cuts, which is the potential's less what the bare slabs gain in DFT. Band edges are those of the unstrained bulk crystals in HSE06, plus any spin–orbit shift from r²SCAN in VASP, lined up by the atoms' potentials in each slab's middle, and followed to the interface along any field there.", "check_against_measurements": {"summary": "The barriers were compared with published measurements on 249 pairs, whatever face was measured and with a pair's two barriers related by its measured gap, and were 0.45 eV off for electrons and 0.53 for holes (root mean square), with the largest misses on wide gaps. Their differences between two substrates under one metal beat predicting none, though for electrons only narrowly without the gaps of over 5 eV, but those between two metals on one substrate didn't: they were 0.44 eV off against 0.38, though 70% of those measured at 0.2 eV or more had the right sign. The works were compared with those of 62 pairs, mostly from liquid drops on ceramics or glass and then raised by 28% (the median by which the solid metals' calculated surface energies exceed their liquids' measured surface tensions), and were 0.76 J/m² too high on average, most of all on nitrides, SiC and diamond, and their differences were worse than predicting none (1.04 against 0.54 J/m²). The dipole is unchecked. Where two metals' barriers were calculated to differ by 0.65 eV or more, the measured difference was typically a third of that, so a ranking of metals is the calculation's, and may not hold in real contacts. The 25 electron barriers that were calculated at 0.6 eV or less, with 1.5 eV or more for holes, were 0.5 eV too low on average. About a fifth of the library was added after this comparison: most of its magnets, ordered alloys and semimetals, every crystal of over 24 atoms, and those with Pr, Nd or a noble gas. Eleven electron barriers with those metals, seven of them Cr's, were then 0.77 eV off, or 0.43 without Cr on BN, which was 2.2 eV too low. Three more were stopped unfinished.", "properties": {"electron barrier": {"bar": "missed, with an error in a change of substrate of 0.63 eV, against a bar of 0.40 and 1.31 for predicting no change", "least_change_taken_as_resolved": "0.65 eV"}, "hole barrier": {"bar": "missed, with an error in a change of substrate of 0.80 eV, against a bar of 0.40 and 1.71 for predicting no change", "least_change_taken_as_resolved": "0.8 eV"}}, "failed": {"a barrier's change between two metals on one substrate": "an error of 0.44 eV, against a bar of 0.40 and 0.38 for predicting no change", "work of separation": "an error in a change of 1.04 J/m², against a bar of 0.45 and 0.54 for predicting no change"}}, "known_limit": "Against measurements of liquid metals on crystals with a gap, this method's works of separation did worse than predicting no change. They are those of ideal, clean faces, and can be many times the measured ones, above all on diamond, SiC and nitrides.", "warnings": ["Nothing tests how far the two crystals would react in time, or whether this interface could be grown. Other faces, endings or oxygen contents can give very different values."], "substrate": {"formula": "WSe2", "space_group": "P6_3/mmc", "lattice_lengths_A": [3.299, 3.299, 13.083], "face": "(0001)", "cells_in_the_ending": 1, "outer_planes_before_relaxing": "Se, W at 1.7 Å", "on_the_relaxed_bare_face": "each element's outermost atom lies at a depth of 0.0 Å for Se and 1.7 Å for W", "hse06_gap_eV": 1.42, "r2scan_rvv10_gap_without_spin_orbit_coupling_eV": 1.12, "spin_orbit_coupling_included": true, "bare_ionisation_energy_eV": 5.12, "bare_electron_affinity_eV": 3.7}, "film": {"formula": "Bi3Se4", "space_group": "R-3m", "lattice_lengths_A": [4.327, 4.327, 37.874], "face": "(0001)", "cells_in_the_ending": 1, "outer_planes_before_relaxing": "Se, Bi at 1.4 Å", "on_the_relaxed_bare_face": "each element's outermost atom lies at a depth of 0.0 Å for Se and 1.4 Å for Bi", "note": "The lattice lengths are the unstrained crystal's, and the bare levels the strained film's.", "bare_work_function_eV": 4.79}, "fit": "4 cells of Bi₃Se₄(0001) on 7 of WSe₂(0001), with [2-1-10] along [5-4-10], in 66.0 Å² and 112 atoms; the film is strained by +0.9% and +0.9% in the plane and −1.4% along its normal", "values": {"electron_barrier_eV": 1.05, "hole_barrier_eV": 0.37, "work_of_separation_J_per_m2": 0.26, "shortest_distance_across_A": 3.56, "interface_dipole_eV": 0.04}, "standard_errors": {}, "definitions": {"electron_barrier_eV": "The substrate's conduction edge less the Fermi level.", "hole_barrier_eV": "The Fermi level less the substrate's valence edge.", "work_of_separation_J_per_m2": "The energy to part the interface into two relaxed slabs, with the film still strained.", "shortest_distance_across_A": "The shortest distance between an atom of the substrate and one of the film.", "interface_dipole_eV": "How far joining raises the film's levels against the substrate's, from where a common vacuum level puts them."}, "search": ["the learned potential PET-MAD, with D3's dispersion, relaxed 32 placings, and has a work of separation of 0.28 J/m² for this one", "WSe₂ ends, before relaxing and in one cell of its face, in Se, W at 1.7 Å", "Bi₃Se₄ ends, before relaxing and in one cell of its face, in Se, Bi at 1.4 Å"], "other_endings": [], "bonding": "shortest distance across 3.56 Å (Se–Se, the film's atom first); contacts within 1.17 times their covalent radii and 0.7 Å of both atoms' shortest: none", "structure": {"cell_A": [[-1.65, 8.572, 0.0], [-6.599, -5.715, 0.0], [0.0, 0.0, 50.4]], "symbols": "Se W Se Se W Se Se W Se Se W Se Se W Se Se W Se Se W Se Se W Se Se W Se Se W Se Se W Se Se W Se Se W Se Se W Se Se W Se Se W Se Se W Se Se W Se Se W Se Se W Se Se W Se Se W Se Se W Se Se W Se Se W Se Se W Se Se W Se Se W Se Se Bi Se Bi Se Bi Se Se Bi Se Bi Se Bi Se Se Bi Se Bi Se Bi Se Se Bi Se Bi Se Bi Se", "substrate_atoms": 84, "positions_from_the_learned_potential_A": [[-3.29, -1.91, 7.02], [-4.95, -0.96, 8.68], [-3.3, -1.91, 10.34], [-4.95, -0.95, 13.66], [-3.3, -1.9, 15.33], [-4.95, -0.95, 16.99], [-3.3, -1.9, 20.2], [-4.95, -0.95, 21.87], [-3.3, -1.9, 23.53], [-4.97, -0.94, 26.85], [-3.32, -1.9, 28.5], [-4.97, -0.95, 30.18], [-4.94, 0.95, 7.02], [-6.59, 1.9, 8.68], [-4.95, 0.95, 10.34], [-6.6, 1.9, 13.66], [-4.95, 0.95, 15.33], [-6.6, 1.9, 16.99], [-4.95, 0.95, 20.2], [-6.6, 1.9, 21.87], [-4.95, 0.95, 23.53], [-6.61, 1.91, 26.85], [-4.97, 0.96, 28.52], [-6.62, 1.92, 30.18], [-1.64, 0.95, 7.02], [-3.3, 1.9, 8.68], [-1.65, 0.95, 10.34], [-3.3, 1.9, 13.66], [-1.65, 0.95, 15.33], [-3.3, 1.9, 16.99], [-1.65, 0.95, 20.2], [-3.3, 1.9, 21.87], [-1.65, 0.95, 23.53], [-3.32, 1.91, 26.85], [-1.67, 0.96, 28.51], [-3.31, 1.92, 30.18], [-3.29, 3.8, 7.02], [-4.95, 4.76, 8.68], [-3.3, 3.8, 10.34], [-4.95, 4.76, 13.66], [-3.3, 3.81, 15.33], [-4.95, 4.76, 16.99], [-3.3, 3.81, 20.2], [-4.95, 4.76, 21.87], [-3.3, 3.81, 23.53], [-4.97, 4.77, 26.84], [-3.31, 3.82, 28.5], [-4.96, 4.76, 30.16], [-6.59, 3.8, 7.02], [-6.59, -3.82, 8.68], [-6.59, 3.8, 10.34], [-6.6, -3.81, 13.66], [-6.6, 3.81, 15.33], [-6.6, -3.81, 16.99], [-6.6, 3.81, 20.2], [-6.6, -3.81, 21.87], [-6.6, 3.81, 23.53], [-6.62, -3.8, 26.85], [-6.62, 3.82, 28.51], [-6.62, -3.8, 30.18], [-6.59, -1.91, 7.02], [-1.65, 4.76, 8.68], [-6.59, -1.91, 10.34], [-1.65, 4.76, 13.66], [-6.6, -1.9, 15.33], [-1.65, 4.76, 16.99], [-6.6, -1.9, 20.2], [-1.65, 4.76, 21.87], [-6.6, -1.9, 23.53], [-1.66, 4.77, 26.84], [-6.62, -1.9, 28.51], [-1.67, 4.78, 30.16], [-1.64, 6.66, 7.02], [-1.65, -0.96, 8.68], [-1.65, 6.66, 10.34], [-1.65, -0.95, 13.66], [-1.65, 6.67, 15.33], [-1.65, -0.95, 16.99], [-1.65, 6.67, 20.2], [-1.65, -0.95, 21.87], [-1.65, 6.67, 23.53], [-1.67, -0.94, 26.84], [-1.67, 6.68, 28.5], [-1.68, -0.95, 30.16], [-1.73, 3.85, 43.38], [-2.56, 1.47, 42.01], [-6.68, -3.77, 40.05], [-0.9, -0.43, 38.44], [-2.58, 1.47, 36.84], [-6.67, -3.76, 34.94], [-0.86, -0.39, 33.54], [-4.21, -3.29, 43.38], [-6.68, 2.9, 42.01], [-4.2, 3.38, 40.05], [-5.03, 0.99, 38.44], [-6.67, 2.87, 36.84], [-4.21, 3.38, 34.87], [-5.02, 1.0, 33.5], [-0.91, -0.43, 43.38], [-3.38, 5.76, 42.01], [-7.5, 0.52, 40.05], [-1.73, 3.85, 38.44], [-3.38, 5.76, 36.83], [-7.49, 0.52, 34.87], [-1.73, 3.8, 33.54], [-5.03, 0.99, 43.38], [-5.86, -1.38, 42.01], [-3.38, -0.91, 40.05], [-4.2, -3.29, 38.44], [-5.84, -1.36, 36.84], [-3.37, -0.89, 34.87], [-4.26, -3.27, 33.54]], "relaxed_positions_A": [[-3.29, -1.91, 7.02], [-4.95, -0.96, 8.68], [-3.3, -1.91, 10.34], [-4.95, -0.95, 13.66], [-3.3, -1.9, 15.33], [-4.95, -0.95, 16.99], [-3.3, -1.9, 20.2], [-4.95, -0.95, 21.87], [-3.3, -1.9, 23.53], [-4.97, -0.95, 26.81], [-3.32, -1.91, 28.46], [-4.97, -0.96, 30.14], [-4.94, 0.95, 7.02], [-6.59, 1.9, 8.68], [-4.95, 0.95, 10.34], [-6.6, 1.9, 13.66], [-4.95, 0.95, 15.33], [-6.6, 1.9, 16.99], [-4.95, 0.95, 20.2], [-6.6, 1.9, 21.87], [-4.95, 0.95, 23.53], [-6.61, 1.91, 26.81], [-4.97, 0.95, 28.48], [-6.62, 1.91, 30.14], [-1.64, 0.95, 7.02], [-3.3, 1.9, 8.68], [-1.65, 0.95, 10.34], [-3.3, 1.9, 13.66], [-1.65, 0.95, 15.33], [-3.3, 1.9, 16.99], [-1.65, 0.95, 20.2], [-3.3, 1.9, 21.87], [-1.65, 0.95, 23.53], [-3.32, 1.9, 26.81], [-1.67, 0.95, 28.47], [-3.32, 1.91, 30.14], [-3.29, 3.8, 7.02], [-4.95, 4.76, 8.68], [-3.3, 3.8, 10.34], [-4.95, 4.76, 13.66], [-3.3, 3.81, 15.33], [-4.95, 4.76, 16.99], [-3.3, 3.81, 20.2], [-4.95, 4.76, 21.87], [-3.3, 3.81, 23.53], [-4.97, 4.76, 26.8], [-3.31, 3.81, 28.47], [-4.96, 4.76, 30.13], [-6.59, 3.8, 7.02], [-6.59, -3.82, 8.68], [-6.59, 3.8, 10.34], [-6.6, -3.81, 13.66], [-6.6, 3.81, 15.33], [-6.6, -3.81, 16.99], [-6.6, 3.81, 20.2], [-6.6, -3.81, 21.87], [-6.6, 3.81, 23.53], [-6.62, -3.81, 26.81], [-6.62, 3.81, 28.48], [-6.62, -3.81, 30.15], [-6.59, -1.91, 7.02], [-1.65, 4.76, 8.68], [-6.59, -1.91, 10.34], [-1.65, 4.76, 13.66], [-6.6, -1.9, 15.33], [-1.65, 4.76, 16.99], [-6.6, -1.9, 20.2], [-1.65, 4.76, 21.87], [-6.6, -1.9, 23.53], [-1.67, 4.76, 26.8], [-6.62, -1.91, 28.48], [-1.67, 4.78, 30.13], [-1.64, 6.66, 7.02], [-1.65, -0.96, 8.68], [-1.65, 6.66, 10.34], [-1.65, -0.95, 13.66], [-1.65, 6.67, 15.33], [-1.65, -0.95, 16.99], [-1.65, 6.67, 20.2], [-1.65, -0.95, 21.87], [-1.65, 6.67, 23.53], [-1.67, -0.95, 26.8], [-1.67, 6.67, 28.46], [-1.68, -0.96, 30.12], [-1.72, 3.89, 43.35], [-2.55, 1.51, 41.98], [-6.67, -3.73, 40.03], [-0.89, -0.4, 38.42], [-2.58, 1.45, 36.83], [-6.65, -3.7, 34.94], [-0.88, -0.44, 33.55], [-4.2, -3.26, 43.35], [-6.67, 2.94, 41.98], [-4.19, 3.41, 40.03], [-5.02, 1.03, 38.42], [-6.69, 2.85, 36.83], [-4.18, 3.44, 34.89], [-5.03, 0.97, 33.52], [-0.9, -0.4, 43.35], [-3.37, 5.79, 41.98], [-7.49, 0.55, 40.03], [-1.72, 3.89, 38.42], [-3.39, 5.73, 36.82], [-7.47, 0.58, 34.89], [-1.74, 3.79, 33.55], [-5.02, 1.03, 43.35], [-5.84, -1.35, 41.98], [-3.37, -0.88, 40.03], [-4.19, -3.26, 38.42], [-5.85, -1.4, 36.84], [-3.36, -0.84, 34.89], [-4.25, -3.3, 33.55]], "largest_force_eV_per_A": 0.043}, "run_times": ["structure search with the learned potential PET-MAD and D3 (112 atoms): 88 s on 16 vCPUs (Intel Xeon).", "r²SCAN+rVV10 potentials and edges of a bulk crystal in our DFT code (6 atoms): 6 s on 16 vCPUs (AMD EPYC).", "HSE06 band edges of a bulk crystal in our DFT code (6 atoms): 15 s on 16 vCPUs (AMD EPYC).", "r²SCAN+rVV10 relaxation of a slab in our DFT code, 3 runs (28 to 112 atoms): 47 to 440 s each on 16 vCPUs (Intel Xeon).", "r²SCAN+rVV10 single point of a slab in our DFT code, 3 runs (28 to 112 atoms): 21 to 437 s each on 16 vCPUs (AMD EPYC, Intel Xeon)."]}